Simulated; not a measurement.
{"formula": "Ba5GeSb2", "space_group": "Pnma", "property": "effective masses", "method": {"name": "r²SCAN+rVV10 without spin–orbit coupling or phonons, as the bare bands' conductivity masses, averaged over each edge's carriers at 300 K", "program": "The DFT code and BoltzTraP2 26.3.1", "known_error": "In our tests against HSE06 with spin–orbit coupling, r²SCAN's mean masses were 8% off for the electrons of 12 semiconductors and 13% off for the holes of nine, which were mostly too light."}, "notes": ["A carrier's mass is the harmonic mean over directions.", "The distance to the next band is the least at one k-point, among the states within 0.1 eV of the edge.", "Coordinates of k are in the reciprocal axes of the conventional cell.", "The remaining notes are on the crystal's structure and ground state.", "Without spin–orbit coupling, a narrow gap in r²SCAN+rVV10 of a compound of Sb, Te, Hg or Tl can be too wide as well as too narrow."], "structure": {"cell": {"a": 14.012, "b": 10.415, "c": 8.897}, "sites": [["Ba", "4c", 0.0003, 0.25, 0.0561], ["Ba", "4c", 0.2165, 0.25, 0.3283], ["Ba", "4c", 0.2988, 0.25, 0.8497], ["Ba", "8d", 0.0759, 0.0264, 0.6827], ["Ge", "4c", 0.4885, 0.25, 0.0594], ["Sb", "8d", 0.1686, 0.5058, 0.0618]], "relaxed_in": "r²SCAN+rVV10", "starting_structure": "a guess, made by putting other elements into another crystal's structure, and relaxing or resizing it with learned potentials"}, "values": {"electron_mass_mₑ": 0.83, "electron_masses_by_direction_mₑ": {"along b": 0.6, "along c": 0.96, "along a": 1.1}, "electron_density_of_states_mass_mₑ": 1.4, "effective_density_of_conduction_states_at_300_K_per_cm3": 4e+19, "conduction_bottom_at": "Γ", "distance_to_the_next_conduction_band_eV": 0.0, "hole_mass_mₑ": 1.2, "hole_masses_by_direction_mₑ": {"along a": 0.91, "along b": 1.0, "along c": 2.6}, "hole_density_of_states_mass_mₑ": 1.9, "effective_density_of_valence_states_at_300_K_per_cm3": 6.7e+19, "valence_top_at": "near k = (0, 0, 0.27)", "distance_to_the_next_valence_band_eV": 0.0}, "ground_state": {"method": "r²SCAN+rVV10", "program": "dft", "energy_above_hull_meV_per_atom": 0, "magnetic_order": "none"}, "run_times": {"this_property": ["r²SCAN+rVV10 single point with band energies, 7 runs (32 atoms, 24 k-points): from 10 s (bands at 1 k-point) to 2.8 min (bands at 320 k-points) on 16 vCPUs (AMD EPYC), summing to 10 min.", "BoltzTraP2, band interpolation and Boltzmann transport (32 atoms, 16 bands, 346 irreducible k-points): 7 s on 4 vCPUs (AMD EPYC).", "Together these used 2.7 vCPU-hours."]}}